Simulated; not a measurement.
{"title": "Ordered monolayers of R–Si(OH)₃ (R = octadecyl) on 4H-SiC(0001), with one OH on each top Si atom", "method": "Plane-wave PAW DFT in VASP 6.6.1, at 0 K with no vibrations. rev-vdW-DF2 relaxed the structures, and r²SCAN+rVV10, optB88-vdW and BEEF-vdW are single points on those. The three vdW-DFs use VASP's recommended PAW datasets at 500 eV, and r²SCAN+rVV10 harder ones at 600 eV. The single points have real-space projectors, a dipole correction and on a metal a finer mesh of k-points than the relaxations. Smearing is Gaussian, of 0.15 eV on a metal and otherwise 0.03, and energies are extrapolated to none. At each density, rigid molecules with extended chains were packed from random starts, the learned potential PET-MAD-S with D3 relaxed and varied the best of those, and DFT relaxed the lowest few. The free molecule is the lowest of up to four conformers, with its chain extended.", "known_errors": "This kind of calculation missed our marks against measured monolayers, each of which was compared at its measured density, or else at the one with the lowest energy per molecule. For 33 layers the change of work function was off by 0.5 to 0.6 eV (69 to 87%, by the functional), mostly too negative, which is about as poor as guessing one value. Only 8 of those were measured from a clean face, and there rev-vdW-DF2 was off by 0.4 eV (56%). The tilts of 22 were off by 23° (109%), mostly too large. The thicknesses of 13 were off by 18%, and the densities of 18 by 19%, both mostly too small. The energies are unchecked. A second, harder search of 55 random layers found a packing over 0.1 eV lower for 3 of them, by up to 0.3 eV (16%). It moved their changes of work function, which depend strongly on the packing, by about 0.14 eV (12%) on average, and by up to 1.6 eV. Finer k-points moved 16 layers' energies by at most 0.02 eV (0.3% on average). The layer is a perfect crystal with at most three molecules in its cell, on a flat face. So small a cell can space the heads unevenly, which overstates a layer's crowding. A real layer has disordered chains, domains and pinholes, and may rebuild the face, as thiolates do on Cu, Ag and Au by binding adatoms. The search started from the stated form of the head, with acidic protons free to move, so another form may be lower. No barrier to forming the layer, or to its falling apart, was calculated. The energies leave out the entropy that a gas loses on binding, and any solvent, so they don't by themselves say which density forms. Its silanols aren't condensed with each other, as a real silane layer's partly are.", "face": {"name": "4H-SiC(0001), with one OH on each top Si atom", "made": "The slab was cut from the bulk crystal, with 4 bilayers and an H-capped back. The lowest bilayer and its H are held. The best arrangements from annealing with the learned potential PET-MAD-S were at most 0.01 eV lower in DFT. It keeps the lattice constants of r²SCAN+rVV10, and was relaxed again in each layer's own cell.", "reference": "In some cells the clean face takes another form, which in rev-vdW-DF2 lowers its energy by 0.17 eV per nm², and changes its work function by +0.25 eV. The energies and changes of work function all count from that form, whose gain per area and vacuum level are from runs in one such cell.", "caveat": "The full, ordered layer is an idealised ending. It ends on a hexagonally stacked bilayer, which is one of this polytype's two sorts of terrace."}, "molecule": {"formula": "C₁₈H₄₀O₃Si", "smiles": "O[Si](O)(O)CCCCCCCCCCCCCCCCCC", "R": "octadecyl"}, "equation": "O–H* + R–Si(OH)₃ → O–Si(OH)₂R* + H₂O", "notation": "* marks what is on the face, and a negative energy is downhill from the clean face and the gas. A tilt is from the face's normal, and the thickness runs from the clean face's highest atom to each molecule's highest, both other than H, and is averaged over the cell's molecules. The change of work function is that of the vacuum level over the face, against that under the slab. It leaves out band bending.", "layers": [{"molecules_per_nm²": 4.88, "area_per_molecule_Å²": 20.5, "molecules_in_the_cell": 2, "k_points": "2×3", "energy_of_the_equation_per_molecule_eV": {"rev-vdW-DF2": -1.18, "r²SCAN+rVV10": -1.24, "optB88-vdW": -1.88, "BEEF-vdW": -0.33}, "energy_per_area_in_rev-vdW-DF2_eV_per_nm²": -5.8, "tilt_of_each_tail_degrees": [28, 29], "thickness_Å": 22.3, "gauche_bonds_within_the_cell's_tails": 0, "each_molecule's_bonds_to_the_face_Å": ["Si–O 1.68", "Si–O 1.71"], "packings_relaxed_with_the_potential": 80, "DFT's_other_packings_above_it_eV_per_molecule": [0.04, 0.1]}, {"molecules_per_nm²": 4.07, "area_per_molecule_Å²": 24.6, "molecules_in_the_cell": 1, "k_points": "4×4", "energy_of_the_equation_per_molecule_eV": {"rev-vdW-DF2": -1.84, "r²SCAN+rVV10": -1.94, "optB88-vdW": -2.58, "BEEF-vdW": -1.04}, "energy_per_area_in_rev-vdW-DF2_eV_per_nm²": -7.5, "tilt_of_each_tail_degrees": [45], "thickness_Å": 18.5, "gauche_bonds_within_the_cell's_tails": 0, "each_molecule's_bonds_to_the_face_Å": ["Si–O 1.66"], "packings_relaxed_with_the_potential": 80, "DFT's_other_packings_above_it_eV_per_molecule": [0.03, 0.07]}, {"molecules_per_nm²": 3.49, "area_per_molecule_Å²": 28.7, "molecules_in_the_cell": 2, "k_points": "2×3", "energy_of_the_equation_per_molecule_eV": {"rev-vdW-DF2": -1.81, "r²SCAN+rVV10": -1.9, "optB88-vdW": -2.54, "BEEF-vdW": -1.05}, "energy_per_area_in_rev-vdW-DF2_eV_per_nm²": -6.3, "tilt_of_each_tail_degrees": [53, 53], "thickness_Å": 15.9, "gauche_bonds_within_the_cell's_tails": 1, "each_molecule's_bonds_to_the_face_Å": ["Si–O 1.65", "Si–O 1.66"], "packings_relaxed_with_the_potential": 80, "DFT's_other_packings_above_it_eV_per_molecule": [0.03, 0.07]}], "between_the_densities": {"molecules_per_nm²_with_the_lowest_energy_per_molecule": {"rev-vdW-DF2": 4.07, "r²SCAN+rVV10": 4.07, "optB88-vdW": 4.07, "BEEF-vdW": 3.49}, "one_density_is_within_0.05_eV_of_the_lowest_in_every_method": true, "energy_of_each_added_molecule_eV": {"from 3.49 to 4.07 per nm²": {"rev-vdW-DF2": -2.0, "r²SCAN+rVV10": -2.2, "optB88-vdW": -2.8, "BEEF-vdW": -1.0}, "from 4.07 to 4.88 per nm²": {"rev-vdW-DF2": 2.1, "r²SCAN+rVV10": 2.3, "optB88-vdW": 1.6, "BEEF-vdW": 3.2}}, "note": "An added molecule's energy is a small difference between two layers, which magnifies their errors several times."}, "structure_of_one_layer": {"molecules_per_nm²": 4.07, "cell_Å": [[-2.663, -4.612, 0.0], [2.663, -4.612, 0.0], [0.0, 0.0, 54.0]], "atoms_Å": ["C 0.00 -6.15 2.10 held", "H 0.00 -6.15 1.00 held", "Si 0.89 -4.61 2.73 held", "C 0.89 -4.61 4.62", "Si 0.00 -6.15 5.26", "C 0.00 -6.15 7.14", "Si -0.89 -1.54 7.79", "C -0.89 -1.54 9.69", "Si 0.01 -6.17 10.35", "O 0.10 -6.23 11.99", "C 0.00 -3.08 2.10 held", "H 0.00 -3.07 1.00 held", "Si 0.89 -1.54 2.73 held", "C 0.89 -1.54 4.63", "Si -0.00 -3.08 5.26", "C -0.00 -3.08 7.15", "Si -0.88 -7.68 7.78", "C -0.88 -7.68 9.66", "Si 0.01 -3.07 10.29", "O 0.20 -3.05 11.93", "H -0.35 -3.60 12.56", "C 0.00 -0.00 2.10 held", "H 0.00 0.00 1.00 held", "Si -1.78 -3.08 2.73 held", "C -1.78 -3.08 4.63", "Si 0.00 -0.00 5.26", "C -2.66 -4.61 7.15", "Si -0.89 -4.62 7.80", "C -0.89 -4.63 9.72", "Si -2.68 -4.60 10.28", "O -2.77 -4.51 11.95", "H 1.81 -3.92 12.24", "Si -0.13 -6.05 13.62", "O -0.98 -7.32 14.24", "O -0.94 -4.60 13.75", "C 1.37 -5.99 14.70", "C 1.14 -5.29 16.05", "C 2.47 -4.99 16.75", "C 2.33 -4.08 17.97", "C 3.69 -3.71 18.58", "C 3.59 -2.75 19.76", "C 4.95 -2.38 20.36", "C 4.86 -1.41 21.53", "C 6.22 -1.05 22.13", "C 6.13 -0.08 23.30", "C 7.48 0.28 23.91", "C 7.39 1.25 25.08", "C 8.75 1.60 25.69", "C 8.66 2.58 26.86", "C 10.02 2.91 27.47", "C 9.95 3.89 28.64", "C 11.33 4.20 29.24", "C 11.26 5.16 30.43", "H -1.94 -7.33 14.14", "H -1.76 -4.57 13.16", "H 1.66 -7.04 14.87", "H 2.19 -5.48 14.18", "H 0.49 -5.91 16.70", "H 0.61 -4.34 15.90", "H 3.14 -4.50 16.02", "H 2.97 -5.94 17.04", "H 1.81 -3.16 17.67", "H 1.69 -4.56 18.74", "H 4.33 -3.27 17.79", "H 4.21 -4.64 18.90", "H 2.94 -3.18 20.54", "H 3.08 -1.82 19.43", "H 5.46 -3.31 20.69", "H 5.60 -1.95 19.57", "H 4.35 -0.48 21.20", "H 4.21 -1.84 22.32", "H 6.87 -0.63 21.34", "H 6.72 -1.98 22.46", "H 5.47 -0.50 24.09", "H 5.62 0.85 22.97", "H 7.99 -0.65 24.25", "H 8.14 0.70 23.12", "H 6.89 2.18 24.74", "H 6.74 0.83 25.86", "H 9.41 2.03 24.90", "H 9.25 0.67 26.02", "H 8.00 2.16 27.64", "H 8.17 3.51 26.52", "H 10.51 1.97 27.81", "H 10.69 3.33 26.69", "H 9.48 4.83 28.31", "H 9.29 3.48 29.43", "H 11.80 3.25 29.56", "H 11.98 4.62 28.46", "H 10.67 4.73 31.26", "H 12.27 5.39 30.82", "H 10.79 6.11 30.15"]}, "run_times": ["rev-vdW-DF2 relaxation of a molecule in VASP, with the learned potential PET-MAD-S choosing the steps, 2 runs (62 atoms): 624 to 1,097 s each on 32 vCPUs (AMD EPYC, Intel Xeon).", "single points of a molecule in VASP, in rev-vdW-DF2, optB88-vdW, BEEF-vdW (62 atoms): 635 s on 32 vCPUs (AMD EPYC).", "single points of a molecule in VASP, in r²SCAN+rVV10 (62 atoms): 420 s on 32 vCPUs (AMD EPYC).", "rev-vdW-DF2 relaxation of a molecule in VASP, with the learned potential PET-MAD-S choosing the steps (3 atoms): 206 s on 8 vCPUs (AMD EPYC).", "single points of a molecule in VASP, in rev-vdW-DF2, optB88-vdW, BEEF-vdW (3 atoms): 410 s on 8 vCPUs (AMD EPYC).", "single points of a molecule in VASP, in r²SCAN+rVV10 (3 atoms): 295 s on 8 vCPUs (AMD EPYC).", "search over packings with the learned potential PET-MAD-S and D3, 2 runs (173 to 195 atoms): 1,716 to 2,327 s each on 32 vCPUs (AMD EPYC).", "rev-vdW-DF2 relaxation in VASP, with the learned potential PET-MAD-S choosing the steps, 13 runs (55 to 195 atoms): 245 to 2,324 s each on 32 vCPUs (AMD EPYC).", "single points in VASP, in rev-vdW-DF2, optB88-vdW, BEEF-vdW, 5 runs (55 to 195 atoms): 420 to 824 s each on 32 vCPUs (AMD EPYC).", "single points in VASP, in r²SCAN+rVV10, 6 runs (33 to 195 atoms): 313 to 871 s each on 32 vCPUs (AMD EPYC, Intel Xeon).", "single points in VASP, in rev-vdW-DF2, with spin, 3 runs (92 to 195 atoms): 601 to 974 s each on 32 vCPUs (AMD EPYC).", "search over packings with the learned potential PET-MAD-S and D3 (92 atoms): 633 s on 16 vCPUs (Intel Xeon).", "rev-vdW-DF2 relaxation in VASP, with the learned potential PET-MAD-S choosing the steps, 2 runs (33 atoms): 678 to 729 s each on 16 vCPUs (AMD EPYC).", "single points in VASP, in rev-vdW-DF2, optB88-vdW, BEEF-vdW (33 atoms): 918 s on 16 vCPUs (Intel Xeon)."]}